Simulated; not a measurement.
{"series": "A film of polar (Pca2₁) Hf₀.₅Zr₀.₅O₂ (001), 8 cation planes thick, at the polar bulk's lattice, between RuAl(110) electrodes, polarised upwards, with one O moved from the film's outermost layer into the electrode", "what_changes": "the defect's depth, from the bottom", "about": "These values are gathered from the members' own records, and the series may have further members that aren't given here. A pair of members is compared in the methods that have both. The methods disagree on it if two put it in opposite orders, each by more than any stated margin, and it's otherwise too close to tell if one is within that margin. Signs are counted likewise. A percentage is null where the mean size is within the margin. Agreement between methods doesn't show that they're right.", "quantities": [{"quantity": "the energy to make the defect, in eV", "methods_and_checks": ["Each is a shorted, periodic stack at 0 K, relaxed in r²SCAN+rVV10 in VASP from one domain, with interfaces that the learned potential PET-MAD proposed. The other methods are single points on that structure. The electrodes are strained onto the film, by amounts and in cells that can differ between members. An alloy is one ordered arrangement. A stack with an electrode of pure Fe, Co or Ni has collinear spin, and any other has no spin, even if it's magnetic. A defect can trade electrons with the electrodes, and a charged one is then a sheet of charge, which can cost more than a dilute one would. Against measurements of which electrode takes more oxygen from Hf₀.₅Zr₀.₅O₂, three of four pairs are in the right order, which just misses our mark. TiN rightly comes before RuO₂, Mo and Pt, but W wrongly comes after Pt, by 0.3 eV (9%). Faces of nearly the same energy can have very different barriers, and the search can miss a lower one. Between HfO₂, Hf₀.₅Zr₀.₅O₂ and ZrO₂ on one electrode, beyond the usual shift between those films, 30% of the barriers differed by over 0.25 eV (14% of their mean), and the worst by 2.5 eV, which can reverse the change on switching. So such a difference may come from the face that was found, and not from the film or electrode."], "members": [{"member": "at the bottom face", "note": "There is one in 79 Å², and the emptied site is -1.2 Å above the bottom cation plane and the atom is -3.6 Å above the bottom cation plane.", "r²SCAN+rVV10": 2.26, "PBEsol": 2.37, "LDA": 2.25, "RPBE": 2.5}, {"member": "at the top face", "note": "There is one in 79 Å², and the emptied site is 18.4 Å above the bottom cation plane and the atom is 20.9 Å above the bottom cation plane.", "r²SCAN+rVV10": 2.33, "PBEsol": 2.31, "LDA": 2.21, "RPBE": 2.54}], "agreement": {"margin": 0.05, "all methods": {"on_each_member's_sign": {"agree": 2, "disagree": 0}, "on_each_pair's_order": {"agree": 0, "disagree": 1}}, "PBEsol against r²SCAN+rVV10": {"on_each_member's_sign": {"agree": 2, "disagree": 0}, "on_each_pair's_order": {"agree": 0, "disagree": 1}, "mean_difference": 0.045, "mean_absolute_difference_as_percent_of_the_mean_size": 2.8, "mean_absolute_difference_in_changes_between_members_as_percent_of_their_mean_size": 185.7}, "LDA against r²SCAN+rVV10": {"on_each_member's_sign": {"agree": 2, "disagree": 0}, "on_each_pair's_order": {"agree": 0, "disagree": 0, "too_close_to_tell": 1}, "mean_difference": -0.065, "mean_absolute_difference_as_percent_of_the_mean_size": 2.8, "mean_absolute_difference_in_changes_between_members_as_percent_of_their_mean_size": 157.1}, "RPBE against r²SCAN+rVV10": {"on_each_member's_sign": {"agree": 2, "disagree": 0}, "on_each_pair's_order": {"agree": 0, "disagree": 0, "too_close_to_tell": 1}, "mean_difference": 0.225, "mean_absolute_difference_as_percent_of_the_mean_size": 9.8, "mean_absolute_difference_in_changes_between_members_as_percent_of_their_mean_size": 42.9}}}]}